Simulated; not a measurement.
{"series": "The cleavage of fcc Cu on (1 1 1), with Ru on Cu sites", "what_changes": "the coverage", "about": "These values are gathered from the members' own records, and the series may have further members that aren't given here. A pair of members is compared in the methods that have both. The methods disagree on it if two put it in opposite orders, each by more than any stated margin, and it's otherwise too close to tell if one is within that margin. Signs are counted likewise. A percentage is null where the mean size is within the margin. Agreement between methods doesn't show that they're right.", "quantities": [{"quantity": "the change in the relaxed work of separation, in eV for each guest", "methods_and_checks": ["The work of separation is the energy to part the crystal at a cut, per unit area, and so is the sum of the two new faces' energies. The rigid one moves the two sides apart with no atom relaxed, and the traction is its slope with the opening. The relaxed work's change for each guest is the guest's energy on the new face less that in the crystal, which is the segregation energy in Rice and Wang's theory of embrittlement. A negative one weakens the crystal. The number of guests is fixed, as in a fast fracture, and every cell is neutral. r²SCAN relaxed a member in VASP 6.6.1 (a patched build), and any other functional is a single point on its structures, strained to its own lattice but for HSE06 and r²SCAN+rVV10. On the cases calculated so far, the main method missed its check against published measurements, most of them taken from abstracts or at second hand: against solutes' measured enthalpies of segregation to elements' surfaces, the sign was right in 63 of 69. The size was off by 85% (0.33 eV) at the median of 30, and typically 1.7 times the measured one, and the order was right in 87% of the pairs whose measurements differ by over 30%."], "members": [{"member": "2.01 per nm²", "note": "From either of two starts, a single point for PBEsol's value kept under half the moments of the state that it repeats, so it may be another magnetic state's. From either of two starts, a single point for RPBE's value kept under half the moments of the state that it repeats, so it may be another magnetic state's.", "r2SCAN": 0.29, "PBEsol": 0.34, "RPBE": 0.36, "r2SCAN+rVV10": 0.33}, {"member": "4.52 per nm²", "note": "From either of two starts, a single point for PBEsol's value kept under half the moments of the state that it repeats, so it may be another magnetic state's.", "r2SCAN": 0.34, "PBEsol": 0.38, "RPBE": 0.42, "r2SCAN+rVV10": 0.37}, {"member": "6.03 per nm²", "note": "From either of two starts, a single point for PBEsol's value kept under half the moments of the state that it repeats, so it may be another magnetic state's. From either of two starts, a single point for RPBE's value kept under half the moments of the state that it repeats, so it may be another magnetic state's.", "r2SCAN": 0.14, "PBEsol": 0.24, "RPBE": 0.25, "r2SCAN+rVV10": 0.17}, {"member": "9.04 per nm²", "r2SCAN": 0.22, "PBEsol": 0.26, "RPBE": 0.29, "r2SCAN+rVV10": 0.25}, {"member": "18.09 per nm²", "note": "From either of two starts, a single point for PBEsol's value kept under half the moments of the state that it repeats, so it may be another magnetic state's. From either of two starts, a single point for RPBE's value kept under half the moments of the state that it repeats, so it may be another magnetic state's.", "r2SCAN": 0.18, "PBEsol": 0.22, "RPBE": 0.25, "r2SCAN+rVV10": 0.21}], "agreement": {"margin": 0.03, "all methods": {"on_each_member's_sign": {"agree": 5, "disagree": 0}, "on_each_pair's_order": {"agree": 8, "disagree": 0, "too_close_to_tell": 2}}, "PBEsol against r2SCAN": {"on_each_member's_sign": {"agree": 5, "disagree": 0}, "on_each_pair's_order": {"agree": 8, "disagree": 0, "too_close_to_tell": 2}, "mean_difference": 0.054, "mean_absolute_difference_as_percent_of_the_mean_size": 23.1, "mean_absolute_difference_in_changes_between_members_as_percent_of_their_mean_size": 25.5}, "RPBE against r2SCAN": {"on_each_member's_sign": {"agree": 5, "disagree": 0}, "on_each_pair's_order": {"agree": 9, "disagree": 0, "too_close_to_tell": 1}, "mean_difference": 0.08, "mean_absolute_difference_as_percent_of_the_mean_size": 34.2, "mean_absolute_difference_in_changes_between_members_as_percent_of_their_mean_size": 17.6}, "r2SCAN+rVV10 against r2SCAN": {"on_each_member's_sign": {"agree": 5, "disagree": 0}, "on_each_pair's_order": {"agree": 10, "disagree": 0}, "mean_difference": 0.032, "mean_absolute_difference_as_percent_of_the_mean_size": 13.7, "mean_absolute_difference_in_changes_between_members_as_percent_of_their_mean_size": 3.9}}}, {"quantity": "the change in the peak of the rigid traction, in per cent", "methods_and_checks": ["The work of separation is the energy to part the crystal at a cut, per unit area, and so is the sum of the two new faces' energies. The rigid one moves the two sides apart with no atom relaxed, and the traction is its slope with the opening. The relaxed work's change for each guest is the guest's energy on the new face less that in the crystal, which is the segregation energy in Rice and Wang's theory of embrittlement. A negative one weakens the crystal. The number of guests is fixed, as in a fast fracture, and every cell is neutral. r²SCAN relaxed a member in VASP 6.6.1 (a patched build), and any other functional is a single point on its structures, strained to its own lattice but for HSE06 and r²SCAN+rVV10. On the cases calculated so far, the main method missed its check against published measurements, most of them taken from abstracts or at second hand: against solutes' measured enthalpies of segregation to elements' surfaces, the sign was right in 63 of 69. The size was off by 85% (0.33 eV) at the median of 30, and typically 1.7 times the measured one, and the order was right in 87% of the pairs whose measurements differ by over 30%."], "members": [{"member": "2.01 per nm²", "note": "From either of two starts, a single point for PBEsol's value kept under half the moments of the state that it repeats, so it may be another magnetic state's. From either of two starts, a single point for RPBE's value kept under half the moments of the state that it repeats, so it may be another magnetic state's.", "r2SCAN": 5.5, "PBEsol": 5.2, "RPBE": 7.0, "r2SCAN+rVV10": 5.2}, {"member": "4.52 per nm²", "note": "From either of two starts, a single point for PBEsol's value kept under half the moments of the state that it repeats, so it may be another magnetic state's.", "r2SCAN": 11.3, "PBEsol": 11.5, "RPBE": 15.7, "r2SCAN+rVV10": 11.2}, {"member": "6.03 per nm²", "note": "From either of two starts, a single point for PBEsol's value kept under half the moments of the state that it repeats, so it may be another magnetic state's. From either of two starts, a single point for RPBE's value kept under half the moments of the state that it repeats, so it may be another magnetic state's.", "r2SCAN": 9.9, "PBEsol": 11.9, "RPBE": 16.2, "r2SCAN+rVV10": 9.2}, {"member": "9.04 per nm²", "r2SCAN": 13.2, "PBEsol": 15.3, "RPBE": 20.9, "r2SCAN+rVV10": 12.7}, {"member": "18.09 per nm²", "note": "From either of two starts, a single point for PBEsol's value kept under half the moments of the state that it repeats, so it may be another magnetic state's. From either of two starts, a single point for RPBE's value kept under half the moments of the state that it repeats, so it may be another magnetic state's.", "r2SCAN": 23.7, "PBEsol": 25.8, "RPBE": 36.3, "r2SCAN+rVV10": 23.0}], "agreement": {"margin": 1.0, "all methods": {"on_each_member's_sign": {"agree": 5, "disagree": 0}, "on_each_pair's_order": {"agree": 9, "disagree": 0, "too_close_to_tell": 1}}, "PBEsol against r2SCAN": {"on_each_member's_sign": {"agree": 5, "disagree": 0}, "on_each_pair's_order": {"agree": 9, "disagree": 0, "too_close_to_tell": 1}, "mean_difference": 1.22, "mean_absolute_difference_as_percent_of_the_mean_size": 10.5, "mean_absolute_difference_in_changes_between_members_as_percent_of_their_mean_size": 16.9}, "RPBE against r2SCAN": {"on_each_member's_sign": {"agree": 5, "disagree": 0}, "on_each_pair's_order": {"agree": 9, "disagree": 0, "too_close_to_tell": 1}, "mean_difference": 6.5, "mean_absolute_difference_as_percent_of_the_mean_size": 51.1, "mean_absolute_difference_in_changes_between_members_as_percent_of_their_mean_size": 64.2}, "r2SCAN+rVV10 against r2SCAN": {"on_each_member's_sign": {"agree": 5, "disagree": 0}, "on_each_pair's_order": {"agree": 10, "disagree": 0}, "mean_difference": -0.46, "mean_absolute_difference_as_percent_of_the_mean_size": 3.6, "mean_absolute_difference_in_changes_between_members_as_percent_of_their_mean_size": 4.0}}}]}